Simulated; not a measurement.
{"material": "amorphous As₂₉Si₁₃Ge₅S₅₃", "family": "chalcogenide glasses", "design": {"Ge": 5, "As": 29, "Sb": 0, "Si": 13, "Ga": 0, "chalcogens": {"S": 100}}, "nominal_atomic_percent": {"As": 29, "Si": 13, "Ge": 5, "S": 53.0}, "method": "One small cell of this glass, which a learned potential quenched from the melt. r²SCAN-D3 in the DFT code relaxed the atoms without spin, in a cell whose volume the potential had set, and HSE06 was run on the result. A gap lies between a cell's highest filled and lowest empty levels at Γ. The gap without tail states leaves about four orbitals per hundred atoms out of each band. The formation energy is from the elements' crystals, with no correction. The quench is many orders of magnitude faster than any real melt's, and the glass has no hydrogen or pores, so a deposited film may be denser or lighter. This composition may crystallise or unmix when it is really melted. In tests r²SCAN-D3 lowered the potential's resting cells by 20 to 75 meV/atom, so the potential's structures are approximate.", "check_against_measurements": "None of these values has been checked against measurements.", "atoms_in_the_cell": {"As": 22, "Ge": 4, "S": 41, "Si": 10}, "shows_crystalline_order": false, "formation_energy_ev_per_atom": -0.3, "r2scan_gap_ev": 0.205, "r2scan_gap_without_tail_states_ev": 2.204, "hse06_gap_ev": 0.535, "hse06_gap_without_tail_states_ev": 2.722, "relaxation": {"converged": true, "steps": 12, "energy_change_ev": -1.359, "largest_force_left_ev_per_angstrom": 0.049}, "structure_from_the_learned_potential": {"cubic_cell_side_angstrom": 13.122, "positions_angstrom": {"As": [[4.029, 2.77, 12.076], [4.966, 8.393, 0.025], [6.619, 0.884, 10.468], [6.792, 12.008, 11.976], [0.689, 8.036, 0.991], [3.703, 2.749, 9.407], [11.204, 6.451, 10.527], [3.56, 2.654, 6.598], [4.291, 0.34, 9.69], [11.851, 7.604, 2.756], [8.373, 13.044, 0.461], [9.086, 6.912, 9.146], [4.687, 12.052, 0.12], [7.263, 12.411, 2.695], [5.027, 0.226, 2.236], [12.391, 9.898, 3.544], [3.72, 6.841, 2.732], [11.258, 7.188, 5.365], [0.017, 11.478, 11.627], [12.852, 10.35, 0.974], [3.213, 0.435, 11.913], [3.922, 11.581, 3.735]], "Ge": [[12.324, 4.201, 12.747], [0.957, 4.686, 9.856], [9.27, 9.963, 2.053], [6.945, 12.632, 5.482]], "S": [[9.082, 6.633, 5.218], [2.097, 8.451, 2.69], [1.477, 2.512, 9.652], [11.469, 10.408, 10.571], [9.907, 0.44, 5.435], [7.125, 7.661, 0.145], [6.643, 1.752, 5.792], [1.516, 3.482, 6.136], [1.962, 1.796, 1.848], [4.816, 11.908, 5.754], [7.593, 12.064, 7.627], [2.018, 12.656, 4.445], [12.036, 4.957, 9.013], [9.325, 3.543, 7.159], [10.666, 0.261, 8.878], [7.449, 5.758, 10.222], [3.099, 9.212, 8.064], [2.461, 5.001, 3.156], [9.103, 3.355, 3.915], [7.07, 10.191, 2.522], [2.69, 5.818, 8.941], [0.071, 8.238, 8.547], [10.314, 10.651, 3.884], [0.692, 11.782, 8.279], [12.57, 1.985, 12.466], [10.37, 4.977, 12.028], [12.214, 0.494, 2.584], [4.996, 8.297, 10.878], [9.765, 11.285, 0.324], [1.681, 11.482, 1.271], [12.373, 4.077, 1.871], [0.992, 5.317, 12.009], [3.881, 6.465, 0.483], [10.718, 10.63, 7.184], [6.244, 2.423, 12.066], [1.727, 10.071, 11.132], [4.506, 4.647, 6.038], [1.755, 7.03, 5.719], [9.95, 7.876, 1.595], [11.921, 5.04, 5.338], [8.488, 8.824, 10.228]], "Si": [[1.354, 9.893, 9.04], [9.846, 4.658, 5.411], [1.911, 7.437, 7.805], [1.163, 13.089, 2.58], [9.607, 12.458, 7.255], [13.014, 2.103, 1.42], [6.997, 7.62, 11.147], [11.741, 11.541, 8.797], [8.684, 2.196, 5.651], [2.582, 5.106, 5.282]]}}, "structure_relaxed_by_dft": {"cubic_cell_side_angstrom": 13.122, "positions_angstrom": {"As": [[3.963, 2.818, 11.999], [5.317, 8.103, 0.153], [6.656, 0.98, 10.434], [6.912, 12.176, 11.972], [0.726, 8.201, 1.16], [3.605, 2.56, 9.356], [11.089, 6.212, 10.264], [3.72, 2.653, 6.608], [4.392, 0.216, 9.699], [12.033, 8.197, 2.9], [8.336, 0.313, 0.431], [9.028, 6.714, 8.829], [4.75, 12.091, 0.073], [7.369, 12.698, 2.623], [5.082, 0.293, 2.209], [12.456, 10.288, 3.991], [3.731, 6.901, 2.791], [11.002, 7.184, 5.035], [0.205, 11.337, 11.697], [12.923, 10.59, 0.98], [3.238, 0.417, 11.859], [3.897, 11.708, 3.817]], "Ge": [[12.015, 4.082, 12.591], [0.861, 4.527, 9.732], [9.509, 10.39, 2.045], [6.973, 12.26, 5.681]], "S": [[8.905, 6.467, 4.563], [2.349, 8.719, 2.586], [1.375, 2.341, 9.505], [11.624, 10.132, 10.781], [9.947, 0.471, 5.962], [7.379, 7.137, 0.001], [6.575, 1.525, 5.683], [1.619, 3.328, 6.107], [1.869, 2.05, 1.665], [4.697, 11.795, 5.902], [7.424, 12.17, 8.077], [2.17, 13.081, 4.494], [12.02, 4.762, 8.745], [8.942, 3.801, 6.921], [10.668, 0.085, 9.345], [7.377, 5.545, 9.852], [3.153, 9.068, 8.081], [2.44, 5.084, 3.208], [9.23, 2.937, 3.797], [7.282, 10.459, 2.168], [2.676, 5.692, 9.032], [0.108, 8.127, 8.664], [10.243, 10.577, 4.148], [0.584, 11.606, 8.341], [12.206, 1.858, 12.544], [10.111, 4.752, 11.694], [12.255, 0.776, 2.843], [5.098, 8.066, 11.022], [10.064, 12.003, 0.571], [1.693, 11.776, 1.339], [12.16, 4.245, 1.697], [0.732, 5.149, 11.873], [3.984, 6.304, 0.633], [10.453, 10.537, 7.489], [6.124, 2.68, 11.944], [1.98, 10.006, 11.138], [4.574, 4.657, 6.055], [1.705, 6.926, 5.807], [10.403, 8.429, 1.347], [11.77, 5.066, 5.144], [8.492, 8.571, 10.034]], "Si": [[1.419, 9.791, 9.106], [9.698, 4.555, 5.076], [1.916, 7.337, 7.9], [1.193, 0.261, 2.659], [9.468, 12.44, 7.729], [12.87, 2.246, 1.421], [7.091, 7.315, 11.02], [11.666, 11.339, 9.04], [8.573, 2.083, 5.671], [2.592, 5.058, 5.339]]}}, "run_times": ["a learned potential's quench at 0.5 K/ps in LAMMPS, 4 melts to a run, 4 runs (400 atoms): 4,575 to 6,637 s each on 4 vCPUs (AMD EPYC, Intel Xeon).", "a learned potential's quench of 6 small cells in LAMMPS (83 atoms): 276 s on 4 vCPUs (AMD EPYC).", "r²SCAN-D3 relaxation, 6 runs (77 to 83 atoms): 72 to 190 s each on 16 vCPUs (AMD EPYC).", "r²SCAN-D3 single point, 6 runs (77 to 83 atoms): 7 to 17 s each on 16 vCPUs (AMD EPYC, Intel Xeon).", "HSE06 single point, 6 runs (77 to 83 atoms): 19 to 45 s each on 16 vCPUs (AMD EPYC, Intel Xeon)."]}